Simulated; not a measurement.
{"formula": "RaSb2F12", "space_group": "C2", "property": "Bader charges", "method": {"name": "r²SCAN+rVV10, with Bader's analysis of the density", "program": "our DFT code", "known_error": "In our tests on over 100 crystals, our DFT code's and VASP's mean charges of an element differed by 0.01 e in the median, and by about 0.3 e at most, in perchlorates, where our DFT code's match a calculation with all the electrons."}, "notes": ["Sites are numbered by element in the order of the structure's list, and are given only where an element's atoms differ by 0.05 e or more.", "A Bader charge is not an oxidation state: in a salt it's usually smaller, and in an alloy it also counts how the atoms share the space.", "Our own script averages the atoms' charges, and gives any maximum of the density on a bond between two like atoms of a non-metal or metalloid to those atoms.", "The values leave out spin–orbit coupling.", "The remaining notes are on the crystal's structure and ground state.", "Nearly all the compounds of Ra from which the hull is built are copies of like elements' compounds, so a missing competing phase is likelier than usual.", "The gap of a halide in r²SCAN+rVV10 is typically 25 to 35% too narrow, by our tests."], "structure": {"cell": {"a": 4.987, "b": 9.894, "c": 9.735, "beta": 100.08}, "sites": [["Ra", "2a", 0, 0, 0], ["Sb", "4c", 0.0182, 0.2987, 0.7314], ["F", "4c", 0.0821, 0.4415, 0.1501], ["F", "4c", 0.1491, 0.1529, 0.6426], ["F", "4c", 0.1788, 0.9108, 0.2805], ["F", "4c", 0.2117, 0.3661, 0.4236], ["F", "4c", 0.2378, 0.2385, 0.9073], ["F", "4c", 0.244, 0.691, 0.7912]], "relaxed_in": "r²SCAN+rVV10", "starting_structure": "a guess, made by putting other elements into another crystal's structure, with its cell estimated from like compounds, by learned potentials and a fit to DFT's volumes"}, "values": {"mean_charges_e": {"Ra": 1.82, "Sb": 3.38, "F": -0.72}, "charges_of_unlike_sites_e": {"F1": -0.75, "F2": -0.68, "F3": -0.71, "F4": -0.67, "F5": -0.76, "F6": -0.72}, "mean_basin_volumes_Å3": {"Ra": 26.6, "Sb": 8.3, "F": 15.2}}, "ground_state": {"method": "r²SCAN+rVV10", "program": "our DFT code", "energy_above_hull_meV_per_atom": 0, "magnetic_order": "none"}, "notes_on_the_results": {"notes": ["The basins leave out 5% of the cell, where the density is under 0.001 electrons per bohr³.", "The remaining notes are on the crystal's structure and ground state.", "The crystal's relaxation began in space group P1 with 15 atoms in the primitive cell, and ended within 0.03 Å of the higher symmetry of space group C2."]}, "run_times": {"this_property": ["Our DFT code, r²SCAN+rVV10 single point with Bader charges (15 atoms, 192 k-points): 52 s on 16 vCPUs (Intel Xeon)."]}}